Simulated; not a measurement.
{"formula": "Sr2Ni4Ga3Sn", "space_group": "P-4m2", "property": "plasma frequency and Fermi velocity", "method": {"name": "r²SCAN", "program": "The DFT code and BoltzTraP2 26.3.1", "known_error": "In our tests on 28 metals, its plasma frequencies missed the measured ones by 13% in the median and were mostly too high, most of all in the magnets Fe and FeSn, at 1.7 and 2.6 times the measured."}, "notes": ["BoltzTraP2 interpolated the bands from 288 irreducible k-points. The sums over the Fermi surface are at 300 K, without spin–orbit coupling. The plasma frequency is Drude's, unscreened. All electrons are taken to have one mean free path λ, which isn't calculated. Correlations that make electrons heavier are left out."], "structure": {"cell": {"a": 4.31, "c": 9.876}, "sites": [["Sr", "2g", 0, 0.5, 0.2367], ["Ni", "1a", 0, 0, 0], ["Ni", "1b", 0.5, 0.5, 0], ["Ni", "2g", 0, 0.5, 0.6373], ["Ga", "1c", 0.5, 0.5, 0.5], ["Ga", "2g", 0, 0.5, 0.8886], ["Sn", "1d", 0, 0, 0.5]], "relaxed_in": "r²SCAN", "starting_structure": "a guess, made by putting other elements into a known structure and scaling its cell"}, "values": {"plasma_frequency_eV": 4.14, "rms_fermi_velocity_1e5_m_per_s": 4.63, "resistivity_times_mean_free_path_1e-16_ohm_m2": 13.9, "lowest_plasma_frequency_eV": 2.92, "highest_plasma_frequency_eV": 4.63, "resistivity_times_mean_free_path_along_best_axis_1e-16_ohm_m2": 11.1, "resistivity_times_mean_free_path_along_worst_axis_1e-16_ohm_m2": 29.2}, "ground_state": {"method": "r²SCAN", "program": "dft", "energy_above_hull_meV_per_atom": 118, "magnetic_order": "none"}, "notes_on_the_results": {"notes": ["The plasma frequency is 4.63 eV in the ab plane and 2.92 along c, with a root mean square of 4.14. On their own k-mesh, these sums have 0.56 states per eV and atom at the Fermi level.", "The resistivity times λ is 11.1 × 10⁻¹⁶ Ω m² in the ab plane and 29.2 along c, with a harmonic mean of 13.9."]}, "run_times": {"this_property": ["r²SCAN single point with band energies (10 atoms, 256 k-points, bands at 50 k-points): 33 s on 4 vCPUs (AMD EPYC).", "r²SCAN single point with band energies, 4 runs (10 atoms, 256 k-points): from 16 s (bands at 126 k-points) to 40 s (bands at 320 k-points) on 16 vCPUs (AMD EPYC), summing to 94 s.", "BoltzTraP2, band interpolation and Boltzmann transport, 3 runs (10 atoms, 10 bands): from 6 s (50 irreducible k-points) to 7 s (288 irreducible k-points) on 4 vCPUs (AMD EPYC), summing to 19 s.", "Together these used 29 vCPU-minutes."]}}